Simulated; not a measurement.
{"series": "Paramagnetic defects on a site of N in wurtzite AlN, at the charge +2", "what_changes": "what is there (a small v is a vacancy)", "about": "These values are gathered from the members' own records, and the series may have further members that aren't given here. A pair of members is compared in the methods that have both. The methods disagree on it if two put it in opposite orders, each by more than any stated margin, and it's otherwise too close to tell if one is within that margin. Signs are counted likewise. A percentage is null where the mean size is within the margin. Agreement between methods doesn't show that they're right.", "quantities": [{"quantity": "the principal hyperfine coupling of ²⁷Al, for the shell and along the axis where it's largest in HSE06, in MHz", "methods_and_checks": ["These are calculated by DFT in VASP, in HSE06, a dielectric-dependent PBE0, r²SCAN and PBEsol, all at HSE06's static structure, with no spin–orbit coupling. Even in the hybrids, a small isotropic part can be off by tens of per cent or more for that reason, as each record's tests on radicals show. Each cell has one k-point. For the same spin density a coupling goes as 1/S. Against measured couplings, HSE06's median error in size was 7% for nuclei other than transition-metal guests' own, which passed our check, and 39% for those, which missed it: d³ and d⁵ ions were too small, and the d⁷ and d⁸ ions of Co, Ni and Cu too large."], "members": [{"member": "As_N, S = 1", "HSE06": -23.7, "DD-PBE0": -23.2, "r²SCAN": -20.1, "PBEsol": -11.1}, {"member": "C_N, S = 1/2", "note": "another state is close; never the lowest charge", "HSE06": 41.8, "DD-PBE0": 42.1, "r²SCAN": 43.8, "PBEsol": 45.9}, {"member": "Ge_N, S = 3/2", "HSE06": 27.7, "DD-PBE0": 28.1, "r²SCAN": 29.0, "PBEsol": 30.2}, {"member": "Sb_N, S = 1", "HSE06": -22.3, "DD-PBE0": -21.9, "r²SCAN": -20.6, "PBEsol": -11.3}, {"member": "Si_N, S = 3/2", "HSE06": 28.3, "DD-PBE0": 28.4, "r²SCAN": 30.1, "PBEsol": 30.2}, {"member": "v_N, S = 1/2", "HSE06": 68.2, "DD-PBE0": 67.4, "r²SCAN": 79.1, "PBEsol": 79.2}], "agreement": {"margin": 1.0, "all methods": {"on_each_member's_sign": {"agree": 6, "disagree": 0}, "on_each_pair's_order": {"agree": 13, "disagree": 0, "too_close_to_tell": 2}}, "DD-PBE0 against HSE06": {"on_each_member's_sign": {"agree": 6, "disagree": 0}, "on_each_pair's_order": {"agree": 14, "disagree": 0, "too_close_to_tell": 1}, "mean_difference": 0.15, "mean_absolute_difference_as_percent_of_the_mean_size": 1.2, "mean_absolute_difference_in_changes_between_members_as_percent_of_their_mean_size": 1.1}, "r²SCAN against HSE06": {"on_each_member's_sign": {"agree": 6, "disagree": 0}, "on_each_pair's_order": {"agree": 13, "disagree": 0, "too_close_to_tell": 2}, "mean_difference": 3.55, "mean_absolute_difference_as_percent_of_the_mean_size": 10.0, "mean_absolute_difference_in_changes_between_members_as_percent_of_their_mean_size": 8.3}, "PBEsol against HSE06": {"on_each_member's_sign": {"agree": 6, "disagree": 0}, "on_each_pair's_order": {"agree": 13, "disagree": 0, "too_close_to_tell": 2}, "mean_difference": 7.18, "mean_absolute_difference_as_percent_of_the_mean_size": 20.3, "mean_absolute_difference_in_changes_between_members_as_percent_of_their_mean_size": 13.2}}}, {"quantity": "the principal hyperfine coupling of ¹⁴N, for the shell and along the axis where it's largest in HSE06, in MHz", "methods_and_checks": ["These are calculated by DFT in VASP, in HSE06, a dielectric-dependent PBE0, r²SCAN and PBEsol, all at HSE06's static structure, with no spin–orbit coupling. Even in the hybrids, a small isotropic part can be off by tens of per cent or more for that reason, as each record's tests on radicals show. Each cell has one k-point. For the same spin density a coupling goes as 1/S. Against measured couplings, HSE06's median error in size was 7% for nuclei other than transition-metal guests' own, which passed our check, and 39% for those, which missed it: d³ and d⁵ ions were too small, and the d⁷ and d⁸ ions of Co, Ni and Cu too large."], "members": [{"member": "As_N, S = 1", "HSE06": 11.5, "DD-PBE0": 11.4, "r²SCAN": 13.1, "PBEsol": 10.0}, {"member": "C_N, S = 1/2", "note": "another state is close; never the lowest charge", "HSE06": 12.9, "DD-PBE0": 12.7, "r²SCAN": 17.4, "PBEsol": 12.1}, {"member": "Ge_N, S = 3/2", "HSE06": 9.33, "DD-PBE0": 9.3, "r²SCAN": 10.6, "PBEsol": 8.44}, {"member": "Sb_N, S = 1", "HSE06": 15.4, "DD-PBE0": 15.4, "r²SCAN": 17.2, "PBEsol": 13.6}, {"member": "Si_N, S = 3/2", "HSE06": 9.52, "DD-PBE0": 9.49, "r²SCAN": 10.8, "PBEsol": 8.58}, {"member": "v_N, S = 1/2", "note": "In PBEsol this coupling differs between the one k-point and a mesh by 12% of the larger.", "HSE06": 8.61, "DD-PBE0": 8.57, "r²SCAN": 9.81, "PBEsol": 7.78}], "agreement": {"margin": 1.0, "all methods": {"on_each_member's_sign": {"agree": 6, "disagree": 0}, "on_each_pair's_order": {"agree": 11, "disagree": 0, "too_close_to_tell": 4}}, "DD-PBE0 against HSE06": {"on_each_member's_sign": {"agree": 6, "disagree": 0}, "on_each_pair's_order": {"agree": 12, "disagree": 0, "too_close_to_tell": 3}, "mean_difference": -0.0667, "mean_absolute_difference_as_percent_of_the_mean_size": 0.6, "mean_absolute_difference_in_changes_between_members_as_percent_of_their_mean_size": 2.6}, "r²SCAN against HSE06": {"on_each_member's_sign": {"agree": 6, "disagree": 0}, "on_each_pair's_order": {"agree": 11, "disagree": 0, "too_close_to_tell": 4}, "mean_difference": 1.94, "mean_absolute_difference_as_percent_of_the_mean_size": 17.3, "mean_absolute_difference_in_changes_between_members_as_percent_of_their_mean_size": 39.5}, "PBEsol against HSE06": {"on_each_member's_sign": {"agree": 6, "disagree": 0}, "on_each_pair's_order": {"agree": 12, "disagree": 0, "too_close_to_tell": 3}, "mean_difference": -1.13, "mean_absolute_difference_as_percent_of_the_mean_size": 10.1, "mean_absolute_difference_in_changes_between_members_as_percent_of_their_mean_size": 15.1}}}]}